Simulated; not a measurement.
{"formula": "Sr2Sc3Bi4", "space_group": "P2_1/c", "property": "Bader charges", "method": {"name": "r²SCAN+rVV10, with Bader's analysis of the density", "program": "our DFT code", "known_error": "In our tests on over 100 crystals, our DFT code's and VASP's mean charges of an element differed by 0.01 e in the median, and by about 0.3 e at most, in perchlorates, where our DFT code's match a calculation with all the electrons."}, "notes": ["Sites are numbered by element in the order of the structure's list, and are given only where an element's atoms differ by 0.05 e or more.", "A Bader charge is not an oxidation state: in a salt it's usually smaller, and in an alloy it also counts how the atoms share the space.", "Our own script averages the atoms' charges, and gives any maximum of the density on a bond between two like atoms of a non-metal or metalloid to those atoms.", "Electrons between the atoms, as in an electride, count as an atom's unless the density has a maximum there.", "The values leave out spin–orbit coupling."], "caution": "The crystal's structure or ground state is in some doubt; see the notes after the results.", "values": {"mean_charges_e": {"Sr": 1.33, "Sc": 1.45, "Bi": -1.76}, "charges_of_unlike_sites_e": {"Bi1": -1.73, "Bi2": -1.78}, "mean_basin_volumes_Å3": {"Sr": 20.4, "Sc": 14.0, "Bi": 44.4}}, "structure": {"cell": {"a": 8.29, "b": 8.241, "c": 8.309, "beta": 113.39}, "sites": [["Sr", "4e", 0.3147, 0.1769, 0.453], ["Sc", "2a", 0, 0, 0], ["Sc", "4e", 0.2455, 0.6435, 0.2514], ["Bi", "4e", 0.0079, 0.6522, 0.8555], ["Bi", "4e", 0.3997, 0.5551, 0.6567]], "relaxed_in": "r²SCAN+rVV10", "starting_structure": "a guess, made by putting other elements into another crystal's structure, and relaxing or resizing it with learned potentials"}, "ground_state": {"method": "r²SCAN+rVV10", "program": "our DFT code", "energy_above_hull_meV_per_atom": 0, "magnetic_order": "ferromagnetic"}, "notes_on_the_results": {"notes": ["The remaining notes are on the crystal's structure and ground state.", "DFT often gives a metal weak moments that the real one lacks, so this one's may not be real."]}, "run_times": {"this_property": ["Our DFT code, r²SCAN+rVV10 single point with Bader charges (18 atoms, 180 k-points, spin-polarised): 2.6 min on 16 vCPUs (Intel Xeon)."]}}